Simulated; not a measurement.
{"series": "Selective deposition: each precursor on a layer of EtI [iodoethane] on bare Mo(110)", "what_changes": "the precursor", "about": "These values are gathered from the members' own records, and the series may have further members that aren't given here. A pair of members is compared in the methods that have both. The methods disagree on it if two put it in opposite orders, each by more than any stated margin, and it's otherwise too close to tell if one is within that margin. Signs are counted likewise. A percentage is null where the mean size is within the margin. Agreement between methods doesn't show that they're right.", "quantities": [{"quantity": "the whole precursor's adsorption energy on the full layer, in eV", "methods_and_checks": ["Plane-wave PAW DFT on slabs in the DFT code. Learned potentials proposed the structures, r²SCAN+rVV10 converged them, and any other method is a single point on those. Energies have no zero-point terms. Each member has the fastest of its searched reactions, by transition-state theory at 250 °C and 10 Pa, so the sort can change along the series. A product can fall back until its by-product leaves, or until a further step uses it up, which is assumed to take a second. An H atom that splits off an arriving molecule on a metal is assumed not to return. The layer is one packing in a small periodic cell, on an ideal slab, and a missing molecule repeats in every cell. A real layer has a range of gaps, and boundaries and dirt, and can spread aside to make room. A co-reactant can also change it, as by hydrolysing a silane's remaining ligands. So these numbers don't say whether a real film grows. No barrier in a layer has been checked against a measurement. Forty cases on layers were searched again, from another seed and with twice the effort. In r²SCAN+rVV10, 76 bound states moved by 0.06 eV on average (5% of the binding), and three were lower by 0.2 to 0.9 eV. 126 reactions' tops moved by 0.15 eV (13% of their mean distance from the gas's level): 12 were lower by 0.2 to 1.3 eV, and 14 higher by 0.2 to 1.0. So the fastest rate at 250 °C moved over a hundredfold on 17 of 75 faces. Both searches share their potentials and their rules for sites, and can miss the same path. These are calculated steps on ideal slabs, and no forecast of whether or where a film grows, even where the methods agree. A rule that we built on such steps called 22 of 50 published cases of selective deposition rightly (44%), where always saying “no selectivity” gets 25."], "members": [{"member": "Mo(CO)₆ [hexacarbonylmolybdenum]", "note": "It binds more strongly beyond a barrier to its entry.", "r²SCAN+rVV10": -0.56, "rev-vdW-DF2": -0.4, "optB88-vdW": -0.64}, {"member": "MoCl₅ [molybdenum pentachloride]", "r²SCAN+rVV10": -4.15, "rev-vdW-DF2": -3.84, "optB88-vdW": -3.98}, {"member": "MoO₂Cl₂ [dichlorodioxomolybdenum]", "r²SCAN+rVV10": -2.76, "rev-vdW-DF2": -2.45, "optB88-vdW": -2.54}], "agreement": {"margin": 0.1, "all methods": {"on_each_member's_sign": {"agree": 3, "disagree": 0}, "on_each_pair's_order": {"agree": 3, "disagree": 0}}, "rev-vdW-DF2 against r²SCAN+rVV10": {"on_each_member's_sign": {"agree": 3, "disagree": 0}, "on_each_pair's_order": {"agree": 3, "disagree": 0}, "mean_difference": 0.26, "mean_absolute_difference_as_percent_of_the_mean_size": 10.4, "mean_absolute_difference_in_changes_between_members_as_percent_of_their_mean_size": 4.2}, "optB88-vdW against r²SCAN+rVV10": {"on_each_member's_sign": {"agree": 3, "disagree": 0}, "on_each_pair's_order": {"agree": 3, "disagree": 0}, "mean_difference": 0.103, "mean_absolute_difference_as_percent_of_the_mean_size": 6.3, "mean_absolute_difference_in_changes_between_members_as_percent_of_their_mean_size": 8.4}}}, {"quantity": "the energy of the fastest reaction's top on the full layer, from the reactants, in eV", "methods_and_checks": ["Plane-wave PAW DFT on slabs in the DFT code. Learned potentials proposed the structures, r²SCAN+rVV10 converged them, and any other method is a single point on those. Energies have no zero-point terms. Each member has the fastest of its searched reactions, by transition-state theory at 250 °C and 10 Pa, so the sort can change along the series. A product can fall back until its by-product leaves, or until a further step uses it up, which is assumed to take a second. An H atom that splits off an arriving molecule on a metal is assumed not to return. The layer is one packing in a small periodic cell, on an ideal slab, and a missing molecule repeats in every cell. A real layer has a range of gaps, and boundaries and dirt, and can spread aside to make room. A co-reactant can also change it, as by hydrolysing a silane's remaining ligands. So these numbers don't say whether a real film grows. No barrier in a layer has been checked against a measurement. Forty cases on layers were searched again, from another seed and with twice the effort. In r²SCAN+rVV10, 76 bound states moved by 0.06 eV on average (5% of the binding), and three were lower by 0.2 to 0.9 eV. 126 reactions' tops moved by 0.15 eV (13% of their mean distance from the gas's level): 12 were lower by 0.2 to 1.3 eV, and 14 higher by 0.2 to 1.0. So the fastest rate at 250 °C moved over a hundredfold on 17 of 75 faces. Both searches share their potentials and their rules for sites, and can miss the same path. These are calculated steps on ideal slabs, and no forecast of whether or where a film grows, even where the methods agree. A rule that we built on such steps called 22 of 50 published cases of selective deposition rightly (44%), where always saying “no selectivity” gets 25."], "members": [{"member": "Mo(CO)₆ [hexacarbonylmolybdenum]", "note": "Mo(CO)₆ → Mo(CO)₆*, between the inhibitors. Its top is a constrained structure, and no saddle. Somewhere on its path inhibitors have moved across the face, with no barrier calculated for that.", "r²SCAN+rVV10": -0.33, "rev-vdW-DF2": -0.06, "optB88-vdW": -0.23}, {"member": "MoCl₅ [molybdenum pentachloride]", "note": "MoCl₅ → its products* (Mo–Cl parted). It's taken to have no barrier, which DFT didn't test. Its product has a MoCl₄ with no bond to the face or the layer. Whether that would stay wasn't calculated."}, {"member": "MoO₂Cl₂ [dichlorodioxomolybdenum]", "note": "MoO₂Cl₂ → MoO₂Cl* + Cl*. Its top is a constrained structure, and no saddle. Somewhere on its path inhibitors have moved across the face, with no barrier calculated for that.", "r²SCAN+rVV10": -2.83, "rev-vdW-DF2": -2.42, "optB88-vdW": -2.45}], "agreement": {"margin": 0.1, "all methods": {"on_each_member's_sign": {"agree": 1, "disagree": 0, "too_close_to_tell": 1}, "on_each_pair's_order": {"agree": 1, "disagree": 0}}, "rev-vdW-DF2 against r²SCAN+rVV10": {"on_each_member's_sign": {"agree": 1, "disagree": 0, "too_close_to_tell": 1}, "on_each_pair's_order": {"agree": 1, "disagree": 0}, "mean_difference": 0.34, "mean_absolute_difference_as_percent_of_the_mean_size": 21.5, "mean_absolute_difference_in_changes_between_members_as_percent_of_their_mean_size": 5.6}, "optB88-vdW against r²SCAN+rVV10": {"on_each_member's_sign": {"agree": 2, "disagree": 0}, "on_each_pair's_order": {"agree": 1, "disagree": 0}, "mean_difference": 0.24, "mean_absolute_difference_as_percent_of_the_mean_size": 15.2, "mean_absolute_difference_in_changes_between_members_as_percent_of_their_mean_size": 11.2}}}, {"quantity": "the whole precursor's adsorption energy on the layer with one molecule missing, in eV", "methods_and_checks": ["Plane-wave PAW DFT on slabs in the DFT code. Learned potentials proposed the structures, r²SCAN+rVV10 converged them, and any other method is a single point on those. Energies have no zero-point terms. Each member has the fastest of its searched reactions, by transition-state theory at 250 °C and 10 Pa, so the sort can change along the series. A product can fall back until its by-product leaves, or until a further step uses it up, which is assumed to take a second. An H atom that splits off an arriving molecule on a metal is assumed not to return. The layer is one packing in a small periodic cell, on an ideal slab, and a missing molecule repeats in every cell. A real layer has a range of gaps, and boundaries and dirt, and can spread aside to make room. A co-reactant can also change it, as by hydrolysing a silane's remaining ligands. So these numbers don't say whether a real film grows. No barrier in a layer has been checked against a measurement. Forty cases on layers were searched again, from another seed and with twice the effort. In r²SCAN+rVV10, 76 bound states moved by 0.06 eV on average (5% of the binding), and three were lower by 0.2 to 0.9 eV. 126 reactions' tops moved by 0.15 eV (13% of their mean distance from the gas's level): 12 were lower by 0.2 to 1.3 eV, and 14 higher by 0.2 to 1.0. So the fastest rate at 250 °C moved over a hundredfold on 17 of 75 faces. Both searches share their potentials and their rules for sites, and can miss the same path. These are calculated steps on ideal slabs, and no forecast of whether or where a film grows, even where the methods agree. A rule that we built on such steps called 22 of 50 published cases of selective deposition rightly (44%), where always saying “no selectivity” gets 25."], "members": [{"member": "Mo(CO)₆ [hexacarbonylmolybdenum]", "note": "It binds more strongly beyond a barrier to its entry.", "r²SCAN+rVV10": -0.68, "rev-vdW-DF2": -0.53, "optB88-vdW": -0.72}, {"member": "MoCl₅ [molybdenum pentachloride]", "r²SCAN+rVV10": -5.13, "rev-vdW-DF2": -4.65, "optB88-vdW": -4.62}, {"member": "MoO₂Cl₂ [dichlorodioxomolybdenum]", "r²SCAN+rVV10": -3.75, "rev-vdW-DF2": -3.3, "optB88-vdW": -3.33}], "agreement": {"margin": 0.1, "all methods": {"on_each_member's_sign": {"agree": 3, "disagree": 0}, "on_each_pair's_order": {"agree": 3, "disagree": 0}}, "rev-vdW-DF2 against r²SCAN+rVV10": {"on_each_member's_sign": {"agree": 3, "disagree": 0}, "on_each_pair's_order": {"agree": 3, "disagree": 0}, "mean_difference": 0.36, "mean_absolute_difference_as_percent_of_the_mean_size": 11.3, "mean_absolute_difference_in_changes_between_members_as_percent_of_their_mean_size": 7.4}, "optB88-vdW against r²SCAN+rVV10": {"on_each_member's_sign": {"agree": 3, "disagree": 0}, "on_each_pair's_order": {"agree": 3, "disagree": 0}, "mean_difference": 0.297, "mean_absolute_difference_as_percent_of_the_mean_size": 10.1, "mean_absolute_difference_in_changes_between_members_as_percent_of_their_mean_size": 12.4}}}]}